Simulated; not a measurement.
{"material": "amorphous Si₅₂Al₄₈ oxynitride with 16% N", "family": "silicate, aluminate and oxynitride glasses", "design": {"Al": 48, "Mg": 0, "Sr": 0, "La": 0, "Y": 0, "Sc": 0, "Ta": 0, "Ti": 0, "nitrogen": 16}, "nominal_atomic_percent": {"Si": 19.77, "Al": 18.25, "O": 52.06, "N": 9.91}, "method": "One small cell of this glass, which a learned potential quenched from the melt. r²SCAN in the DFT code relaxed the atoms without spin, in a cell whose volume the potential had set, and HSE06 was run on the result. A gap lies between a cell's highest filled and lowest empty levels at Γ, so tail and defect states count. The formation energy is from the elements' crystals and O₂ and N₂ molecules, with no correction. The quench is many orders of magnitude faster than any real melt's, and the glass has no hydrogen or pores, so a deposited film may be denser or lighter. This composition may crystallise, unmix or lose nitrogen when it is really melted.", "check_against_measurements": "None of these values has been checked against measurements.", "atoms_in_the_cell": {"Al": 14, "N": 8, "O": 41, "Si": 16}, "shows_crystalline_order": false, "formation_energy_ev_per_atom": -2.645, "r2scan_gap_ev": 3.66, "hse06_gap_ev": 4.627, "relaxation": {"converged": true, "steps": 9, "energy_change_ev": -0.09, "largest_force_left_ev_per_angstrom": 0.029}, "structure_from_the_learned_potential": {"cubic_cell_side_angstrom": 10.021, "positions_angstrom": {"Al": [[8.777, 9.111, 3.182], [2.173, 5.29, 8.607], [8.614, 3.757, 2.211], [2.115, 1.886, 2.353], [5.11, 1.151, 5.979], [6.826, 0.597, 1.577], [9.148, 1.968, 7.491], [5.474, 5.244, 8.383], [7.014, 6.221, 3.769], [4.123, 4.144, 6.419], [7.301, 3.641, 6.389], [7.059, 2.771, 9.607], [6.139, 8.829, 4.054], [9.513, 1.322, 0.629]], "N": [[1.258, 1.719, 0.82], [4.79, 9.879, 4.764], [0.748, 8.877, 7.076], [0.9, 5.821, 7.35], [2.473, 5.863, 3.057], [1.977, 3.118, 3.677], [2.022, 0.697, 5.202], [8.373, 2.713, 0.765]], "O": [[8.6, 0.047, 1.624], [6.269, 1.832, 2.681], [9.183, 3.683, 6.629], [3.772, 1.608, 9.752], [0.418, 5.159, 4.744], [9.79, 7.438, 9.193], [0.029, 9.138, 4.309], [0.1, 4.613, 2.272], [3.151, 0.612, 2.749], [3.78, 5.231, 7.84], [7.518, 0.139, 4.032], [9.517, 0.75, 8.858], [0.908, 7.773, 1.788], [5.296, 6.624, 3.413], [5.618, 6.694, 0.664], [6.259, 1.171, 9.995], [3.522, 7.93, 1.652], [7.579, 2.571, 7.951], [6.489, 7.798, 5.467], [2.11, 3.667, 9.165], [6.495, 6.49, 7.823], [7.234, 5.078, 2.28], [8.43, 2.831, 3.73], [7.312, 5.369, 5.4], [8.718, 7.206, 6.718], [1.72, 3.495, 6.304], [1.808, 1.248, 8.148], [6.067, 4.337, 9.88], [4.656, 4.569, 2.139], [1.552, 9.141, 9.672], [7.756, 7.71, 3.276], [6.595, 2.195, 5.432], [4.147, 4.866, 4.893], [5.907, 9.101, 2.036], [4.837, 9.067, 9.692], [5.74, 4.021, 7.125], [9.548, 1.023, 6.133], [2.147, 6.508, 9.82], [5.169, 0.727, 7.639], [3.862, 2.455, 5.834], [2.564, 8.377, 3.981]], "Si": [[7.239, 1.785, 3.959], [4.961, 8.183, 1.027], [0.544, 9.884, 5.625], [0.486, 4.613, 6.253], [4.909, 0.596, 9.192], [2.297, 2.388, 5.206], [7.212, 6.766, 6.428], [2.23, 2.123, 9.51], [0.919, 9.929, 8.415], [4.103, 5.472, 3.431], [5.885, 5.197, 1.296], [1.086, 7.649, 0.143], [2.31, 7.507, 2.644], [1.239, 4.678, 3.393], [3.216, 9.871, 4.181], [0.068, 7.309, 7.543]]}}, "structure_relaxed_by_dft": {"cubic_cell_side_angstrom": 10.021, "positions_angstrom": {"Al": [[8.784, 9.121, 3.178], [2.168, 5.283, 8.594], [8.609, 3.791, 2.215], [2.158, 1.877, 2.353], [5.093, 1.149, 5.985], [6.827, 0.62, 1.576], [9.128, 1.956, 7.496], [5.471, 5.266, 8.392], [6.977, 6.282, 3.816], [4.148, 4.16, 6.406], [7.299, 3.635, 6.382], [7.063, 2.781, 9.619], [6.156, 8.861, 4.044], [9.526, 1.365, 0.638]], "N": [[1.268, 1.756, 0.837], [4.789, 9.857, 4.786], [0.735, 8.876, 7.091], [0.891, 5.806, 7.343], [2.469, 5.848, 3.068], [1.977, 3.102, 3.681], [2.035, 0.684, 5.199], [8.367, 2.739, 0.773]], "O": [[8.611, 0.09, 1.641], [6.257, 1.833, 2.689], [9.161, 3.682, 6.652], [3.791, 1.636, 9.789], [0.401, 5.12, 4.736], [9.795, 7.421, 9.179], [0.016, 9.137, 4.329], [0.118, 4.609, 2.246], [3.164, 0.588, 2.754], [3.781, 5.244, 7.824], [7.528, 0.143, 4.052], [9.549, 0.791, 8.868], [0.91, 7.742, 1.781], [5.271, 6.638, 3.365], [5.617, 6.709, 0.642], [6.263, 1.173, 9.989], [3.512, 7.92, 1.644], [7.552, 2.547, 7.954], [6.497, 7.687, 5.369], [2.109, 3.65, 9.132], [6.508, 6.495, 7.825], [7.226, 5.101, 2.307], [8.439, 2.83, 3.719], [7.314, 5.342, 5.415], [8.725, 7.214, 6.688], [1.678, 3.454, 6.31], [1.871, 1.201, 8.17], [6.074, 4.36, 9.887], [4.644, 4.569, 2.11], [1.526, 9.136, 9.707], [7.74, 7.737, 3.23], [6.586, 2.195, 5.427], [4.209, 4.854, 4.867], [5.885, 9.129, 2.032], [4.793, 9.076, 9.697], [5.75, 4.034, 7.139], [9.578, 1.046, 6.132], [2.145, 6.495, 9.814], [5.146, 0.734, 7.65], [3.85, 2.467, 5.854], [2.561, 8.364, 3.973]], "Si": [[7.24, 1.79, 3.956], [4.953, 8.193, 1.033], [0.56, 9.887, 5.633], [0.477, 4.595, 6.25], [4.904, 0.604, 9.204], [2.287, 2.377, 5.215], [7.219, 6.743, 6.423], [2.239, 2.117, 9.515], [0.934, 9.923, 8.431], [4.105, 5.466, 3.412], [5.893, 5.224, 1.313], [1.082, 7.63, 0.139], [2.304, 7.489, 2.643], [1.234, 4.661, 3.39], [3.22, 9.854, 4.187], [0.066, 7.299, 7.539]]}}, "run_times": ["a learned potential's quench at 7 K/ps in LAMMPS, 4 melts to a run, 4 runs (397 to 402 atoms): 4,884 to 5,503 s each on 4 vCPUs (AMD EPYC).", "a learned potential's quench of 6 small cells in LAMMPS (79 atoms): 287 s on 4 vCPUs (AMD EPYC).", "r²SCAN relaxation, 6 runs (79 to 84 atoms): 25 to 108 s each on 16 vCPUs (AMD EPYC).", "r²SCAN single point, 6 runs (79 to 84 atoms): 5 to 9 s each on 16 vCPUs (AMD EPYC).", "HSE06 single point, 6 runs (79 to 84 atoms): 12 to 23 s each on 16 vCPUs (AMD EPYC)."]}